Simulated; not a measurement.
{"formula": "Gd6RuCl10", "space_group": "P-1", "property": "a calculation that gave no result", "of": {"calculation": "a fit to the energies of spin orders", "settings": {"transition": "Néel"}}, "method": {"name": "a fit to the energies of spin orders, for the crystal as relaxed in r²SCAN+rVV10", "program": "The DFT code for the ground state"}, "notes": ["The remaining notes are on the crystal's structure and ground state.", "Without a U, the gap in r²SCAN+rVV10 of a compound with moments on an open d shell can be several times too narrow.", "r²SCAN+rVV10 can choose the wrong magnetic order, or give one to a crystal that really has none."], "caution": "The crystal's structure or ground state is in some doubt; see the notes after the results.", "structure": {"cell": {"a": 7.119, "b": 8.821, "c": 8.771, "alpha": 110.85, "beta": 97.15, "gamma": 107.79}, "sites": [["Gd", "2i", 0.0168, 0.6829, 0.889], ["Gd", "2i", 0.1357, 0.0492, 0.7503], ["Gd", "2i", 0.3899, 0.1577, 0.2052], ["Ru", "1a", 0, 0, 0], ["Cl", "2i", 0.0993, 0.3727, 0.8362], ["Cl", "2i", 0.1852, 0.7276, 0.6297], ["Cl", "2i", 0.2585, 0.0763, 0.4587], ["Cl", "2i", 0.3819, 0.4794, 0.2892], ["Cl", "2i", 0.4447, 0.8238, 0.0756]], "relaxed_in": "r²SCAN+rVV10", "starting_structure": "a guess, made by putting other elements into another crystal's structure, and relaxing or resizing it with learned potentials"}, "ground_state": {"method": "r²SCAN+rVV10", "program": "dft", "energy_above_hull_meV_per_atom": 0, "magnetic_order": "antiferromagnetic"}, "notes_on_the_results": {"notes": ["The calculation in r²SCAN+rVV10 gave no ordering temperature. The couplings were to be fitted to the energies of collinear orders. 15 runs were made, in cells of up to 34 atoms, of which 11 are left out, for moments that changed their sizes or directions. The k-meshes have 27 to 36 points. That leaves too few to fix the couplings, so there are no values. Spins that turn over or change size with their order don't follow a Heisenberg model.", "The remaining notes are on the crystal's structure and ground state.", "The ground state leaves out spin–orbit coupling, which is strong on Ru, and can change or remove the moments, and with them the order and any gap."]}, "run_times": {"this_calculation": ["r²SCAN+rVV10 single point, 15 runs (spin-polarised): from 13 s (17 atoms, 36 k-points) to 2.2 min (34 atoms, 3×3×3 k-mesh) on 16 vCPUs, summing to 9.3 min."]}}